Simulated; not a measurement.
{"film": "amorphous In–Ga–Zn oxide (In:Ga:Zn = 1:1:4)", "defect": "one added O", "series": "Added O atoms in amorphous In–Ga–Zn oxide (In:Ga:Zn = 1:1:4), from site to site", "method": "Plane-wave PAW DFT in our DFT code, at the one k-point (¼, ¼, ¼) and at the film's own fixed lattice. r²SCAN found the structures, with the middle of a smooth cutoff at 330 eV in the searches and then at 540 eV. HSE06, DD-PBE0 and HISS are single points at those structures, at 510 eV. DD-PBE0 has 1/ε∞ = 0.272 of exact exchange, by the film's calculated ε∞, and HISS is a double range-separated hybrid. An even number of electrons was relaxed without spin, and then tested for a lower magnetic state in r²SCAN, but in the hybrids only at a peroxide's saddles with a narrow gap. \"HSE06, relaxed\" is no single point, but has each structure converged again in HSE06. At each charge DFT relaxed starting structures about the site. Where a first round of those gave a form of the wanted sort, with an even number of electrons, a learned potential proposed more. The lowest form of that sort was taken, which needn't be the lowest in the cell. Where hops were searched, it then settled, step by step, into any lower minimum that it reaches with its charge kept, either over less than 0.2 eV or, if that minimum is no hop away, by a way no higher than its lowest hop. The film wasn't annealed about it. At −2 the added O is an oxide ion like the rest, and is taken to be the one that is left over when all O are matched to the perfect film's sites by the least movement. At 0 two O are bonded, as a peroxide. The first starts lay within about 3.5 Å of the chosen O, and were followed wherever they relaxed to. The charge −1, which has one hole within 4.2 Å of the added O, was searched from their forms. A single hole counts as trapped if two atoms have at least 0.45 of its spin in r²SCAN, by Hirshfeld's moments. r²SCAN tends to spread a hole, and to distort the film too little about it. It may find none where a hybrid would, and the hybrids' single points may bind one too weakly. That, or a missed form, would make the correlation energy U too low. So a hole was also relaxed in HSE06 directly, with the metals pushed back from one O near the defect, and the spin set there. It began from r²SCAN's lowest minimum, or from the form with no hole, and r²SCAN's starts may include its result. In \"HSE06, relaxed\", levels and comparisons between sites take the lower of the two forms, unless that hole went over 4.2 Å away. Where it's over 0.1 eV the lower, those comparisons leave out the other methods' values that involve this charge, as a film's means always do. They leave out those values in every method where HSE06's hole didn't stay at the defect, and r²SCAN's lies over 0.2 eV above one that spread or went elsewhere. A hop moves the defect by over 1.5 Å, or changes which anions are bonded to each other. It keeps its charge all the way, and in r²SCAN has a barrier back of at least 0.15 eV. Ways on which the charge leaves for a band weren't aimed at, and don't count. An oxide ion often moves by pushing on the next, so any O within 3 Å of it may make that move. But where the spare's own place moves no more than 1.5 Å, it's called a rearrangement, and isn't ranked among the ion's hops. A peroxide's paths were searched without spin, so a lower one on which its two holes part would be missed. A hop's barrier is r²SCAN's highest saddle over the start, with no zero-point energy or correction for images. Where it has several, those within 0.1 eV of that one were tested too, and some lower ones, as where its prefactor is large. So was every saddle at which a peroxide's bond is over 1.6 Å long, or shared with a third O, as the hybrids raise those. Its rate adds the waiting time over any of them that lengthens the wait by a quarter or more in some method. An untested one may still be the slowest. A rate is along that one way, and counts no time in any minimum but the start. A hop's end may fall further. A single hop may be undone, so these aren't the activation energies of diffusion. Climbing-image nudged elastic bands (NEBs) ran towards the likeliest neighbouring minima. A saddle was sought at each hump, and any that converged was relaxed down both sides, until saddles, or NEBs with no hump, joined the two ends, or a few rounds had run. The lowest hops found are given, with each sort of end in turn. Rates are from harmonic transition-state theory with quantum modes and no thermal expansion, times Skodje and Truhlar's tunnelling factor for a parabolic barrier. A prefactor is one saddle's rate divided by exp(−barrier/kT), so it includes the zero-point energy, which the barrier leaves out. Every method's rate has r²SCAN's prefactor, in which any other mode within 15 cm⁻¹ of zero counts as 15. The modes are the whole cell's, at the lower cutoff. Structures and charges are r²SCAN's. A way that was still unjoined after a few rounds of NEBs was dropped, unless those put it under every joined hop, in which case more were run. In, Ga and Zn count as bonded to O, F or N within 2.65, 2.35 and 2.5 Å, and to Cl within 0.35 more. Two anions are bonded within 2.1 Å, or 2.3 with Cl. A metal's count of O leaves out an added O₂. Its bond to O is broken or made if it passes that length by 0.15 Å on both sides.", "film's_making": "The film is modelled by 6 cubic, periodic and stoichiometric cells of 156 atoms, with no surface and no hydrogen of their own. A learned potential cooled each from a melt, at 10 K/ps from 1,900 to 700 K, at no pressure. 2 more of this film's cells were dropped for beginning to crystallise. r²SCAN relaxed the cells to zero pressure, though a cube keeps a shear stress of about 1 GPa, and aged them: it put a vacancy (neutral, and +2) or a proton at each O, or a hydride beside each metal atom, relaxed, undid that and relaxed again, and kept any form that was over 0.04 eV lower with no O–O or metal–metal bond. A wider search can still find lower ones. A sputtered or ALD film isn't made so, and its structure may differ.", "known_errors": "At 14 sites of seven such defects in two compositions, r²SCAN's search was repeated with about twice the starts and paths. Two, of F and Cl in an O's place, found lower starts and hadn't ended. Of the others' 14 lowest barriers, eight stayed within 0.05 eV, and six fell, by 3 to 23%, so a lower hop is often missed. Converged again in cells four times as large, in r²SCAN at the lower cutoff, 13 barriers moved by 0.06 eV (root mean square; 4% of their mean), and one of them by about 20%. Another, which moves 26 atoms, didn't converge there. At the same structures, 94 r²SCAN barriers, none of them O₂'s, differed in VASP by 0.05 eV (root mean square; 4% of their mean), and the oxide ion's by 9%. Against the RPA at the same structures, 131 barriers of F, Cl, N₂ and the oxide ion differed by 8% in r²SCAN, 4% in HSE06, 5% in DD-PBE0 and 14% in HISS (root mean squares, over their mean of 1.3 eV). But 31 of a peroxide were on average 5% under the RPA's in r²SCAN, and 28% over it in HSE06, 33% in DD-PBE0 and 55% in HISS. These defects' prefactors weren't tested, and nor was the harmonic approximation.", "lab_check": "We know of no measured barrier or rate that is surely this defect's, so these values are unchecked.", "cell": {"atoms": "In12 Ga12 Zn48 O84", "side_Å": 12.55, "film's_density_g/cm³": 5.7}, "site": "cell 5, site 107, an O that was chosen at random, apart from its cell's others", "charges": [{"charge": "−2", "start": {"it_is": "an oxide ion", "its_anions": [{"atom": "O", "its_metals_(and_how_many_O_each_has)": "Zn at 1.93 Å (4 O), Zn at 1.95 Å (4 O), In at 2.12 Å (6 O)", "Bader_charge_e": -1.28}]}, "other_charges'_lowest_forms,_with_electrons_at_the_conduction_edge": {"0": {"away_Å": 6.0, "over_this_start,_with_that_move_but_no_barrier_eV": {"r²SCAN": 1.9, "HSE06": 2.26, "DD-PBE0": 3.01, "HISS": 2.98, "HSE06, relaxed": 2.31}}, "−1": {"away_Å": 0.1, "over_this_start,_with_that_move_but_no_barrier_eV": {"HSE06, relaxed": 1.38}}}, "search": "47 relaxations at neighbouring places, 42 NEBs and 34 saddles, some of which may be the same", "hops": [{"hop": "the spare oxide ion moves on", "the_spare's_place_moves,_whichever_O_takes_it,_by_Å": 2.17, "saddles_on_the_way": 5, "film's_change": {"furthest_move": "O by 2.17 Å", "move_over_0.5_Å": "6 O and 4 Zn", "bonds_broken": "1 In–O and 8 Zn–O", "bonds_made": "3 In–O and 8 Zn–O"}, "saddle": {"its_unstable_mode_moves_most": "O", "moving_O's_metals": "Zn at 1.87 Å (5 O), Zn at 1.94 Å (4 O), Zn at 2.04 Å (4 O)", "atoms_within_3.5_Å_of_the_moving_O_xyz": "O 0.00 0.00 0.00; Zn -0.05 1.04 -1.56; Zn -0.05 -1.52 1.20; Zn -0.17 1.69 1.13; In -2.84 -0.07 0.20; O -1.95 1.28 1.63; O -2.02 -1.73 1.11; O 1.65 1.81 1.55; O -2.30 0.57 -1.75; O 2.28 0.84 -1.77; O 0.32 -1.00 3.03; In 3.13 0.72 0.20; O 0.38 -3.22 0.30; Zn -0.44 -2.85 -1.61; O 0.02 0.38 -3.45", "imaginary_wavenumber_cm⁻¹": 67}, "end": {"it_is": "an oxide ion", "its_anions": [{"atom": "O", "its_metals_(and_how_many_O_each_has)": "Zn at 1.94 Å (5 O), In at 2.04 Å (7 O), In at 2.14 Å (6 O)", "Bader_charge_e": -1.26}]}, "end_over_the_start_eV": {"r²SCAN": 0.82, "HSE06": 0.8, "DD-PBE0": 0.76, "HISS": 0.66, "HSE06, relaxed": 0.79}, "barrier_eV": {"r²SCAN": 1.09, "HSE06": 1.07, "DD-PBE0": 1.02, "HSE06, relaxed": 1.07}, "barrier's_range_across_methods": {"eV": 0.22, "percent_of_their_mean": 22}, "zero-point_change_eV": 0.08, "other_saddles_that_slow_it": [{"over_r²SCAN's_highest_eV": {"r²SCAN": -0.02, "HSE06": 0.02, "DD-PBE0": 0.03, "HISS": 0.09}, "imaginary_wavenumber_cm⁻¹": 75, "zero-point_change_eV": 0.06, "prefactor_THz": {"100 °C": 1.1, "250 °C": 1.5, "400 °C": 1.8}}, {"over_r²SCAN's_highest_eV": {"r²SCAN": -0.06, "HSE06": 0.0, "DD-PBE0": 0.03, "HISS": 0.13}, "imaginary_wavenumber_cm⁻¹": 68, "zero-point_change_eV": 0.03, "prefactor_THz": {"100 °C": 3.8, "250 °C": 4.8, "400 °C": 5.4}}], "rates": {"100 °C": {"prefactor_THz": 0.68, "log10_of_the_rate_per_second": {"r²SCAN": -3.0, "HSE06": -2.9, "DD-PBE0": -2.4, "HISS": -1.2, "HSE06, relaxed": -3.0}, "range_in_decades": 1.8}, "250 °C": {"prefactor_THz": 1.1, "log10_of_the_rate_per_second": {"r²SCAN": 1.4, "HSE06": 1.4, "DD-PBE0": 1.7, "HISS": 2.7, "HSE06, relaxed": 1.4}, "range_in_decades": 1.3}, "400 °C": {"prefactor_THz": 1.3, "log10_of_the_rate_per_second": {"r²SCAN": 3.8, "HSE06": 3.8, "DD-PBE0": 4.1, "HISS": 4.8, "HSE06, relaxed": 3.8}, "range_in_decades": 1.0}}, "notes": ["Its rates count the other saddles given too, while the barrier and the prefactor beside them are those of r²SCAN's highest alone. A height over it is from single points at both saddles, as the search left them, with spin tested only at a narrow gap. Relaxed HSE06 takes HSE06's."]}, {"hop": "the spare oxide ion moves on", "the_spare's_place_moves,_whichever_O_takes_it,_by_Å": 2.1, "saddles_on_the_way": 1, "film's_change": {"furthest_move": "O by 2.10 Å", "move_over_0.5_Å": "16 O, 2 In, 7 Zn and 2 Ga", "bonds_broken": "4 In–O and 10 Zn–O", "bonds_made": "4 In–O and 9 Zn–O"}, "saddle": {"its_unstable_mode_moves_most": "O", "moving_O's_metals": "Zn at 1.96 Å (4 O), In at 2.17 Å (5 O), In at 2.59 Å (6 O)", "atoms_within_3.5_Å_of_the_moving_O_xyz": "O 0.00 0.00 0.00; Zn 0.66 1.18 -1.42; In -1.69 -0.68 1.17; In -0.85 -1.51 -1.92; O -1.01 0.68 -2.44; In 0.77 2.34 1.25; O -2.35 -1.59 -0.54; O -0.35 -2.30 1.91; Zn 1.00 -0.90 2.73; O 1.48 0.95 2.54; O -1.28 2.51 1.50; Zn -2.19 1.83 -1.48; O 0.94 3.02 -0.71; O -1.33 0.09 3.08; O 1.13 -1.75 -2.78", "imaginary_wavenumber_cm⁻¹": 121}, "end": {"it_is": "an oxide ion", "its_anions": [{"atom": "O", "its_metals_(and_how_many_O_each_has)": "Zn at 2.05 Å (4 O), Zn at 2.07 Å (4 O), In at 2.19 Å (5 O), In at 2.22 Å (5 O)", "Bader_charge_e": -1.29}]}, "end_over_the_start_eV": {"r²SCAN": 0.8, "HSE06": 0.78, "DD-PBE0": 0.75, "HISS": 0.64}, "barrier_eV": {"r²SCAN": 1.19, "HSE06": 1.21, "DD-PBE0": 1.19, "HISS": 1.16, "HSE06, relaxed": 1.2}, "barrier's_range_across_methods": {"eV": 0.05, "percent_of_their_mean": 4}, "zero-point_change_eV": 0.04, "rates": {"100 °C": {"prefactor_THz": 1.0, "log10_of_the_rate_per_second": {"r²SCAN": -4.1, "HSE06": -4.3, "DD-PBE0": -4.1, "HISS": -3.6, "HSE06, relaxed": -4.3}, "range_in_decades": 0.7}, "250 °C": {"prefactor_THz": 1.2, "log10_of_the_rate_per_second": {"r²SCAN": 0.6, "HSE06": 0.5, "DD-PBE0": 0.6, "HISS": 1.0, "HSE06, relaxed": 0.5}, "range_in_decades": 0.5}, "400 °C": {"prefactor_THz": 1.4, "log10_of_the_rate_per_second": {"r²SCAN": 3.2, "HSE06": 3.1, "DD-PBE0": 3.2, "HISS": 3.5, "HSE06, relaxed": 3.1}, "range_in_decades": 0.4}}, "notes": ["At the end, relaxing in HSE06 led to another structure, with a move of 1.0 Å, so that has no value.", "Much of the cell rearranges on the way, so its barrier and prefactor may depend strongly on the cell's size."]}], "barriers_of_the_other_hops_that_were_found,_in_r²SCAN_at_the_lower_cutoff_eV": [1.47, 1.56, 2.23, 2.33], "notes": ["While its hops were searched, it settled 0.32 eV under the first search's lowest form, in r²SCAN, and they start from there."]}, {"charge": "0", "start": {"it_is": "a peroxide ion", "bonds": ["O–O at 1.485 Å"], "its_anions": [{"atom": "O", "its_metals_(and_how_many_O_each_has)": "Ga at 1.90 Å (4 O), In at 2.50 Å (6 O)", "Bader_charge_e": -0.71}, {"atom": "O", "its_metals_(and_how_many_O_each_has)": "Zn at 1.95 Å (4 O), Zn at 1.98 Å (4 O)", "Bader_charge_e": -0.7}]}, "other_charges'_lowest_forms,_with_electrons_at_the_conduction_edge": {"−1": {"away_Å": 6.1, "over_this_start,_with_that_move_but_no_barrier_eV": {"HSE06, relaxed": -0.93}}, "−2": {"away_Å": 6.0, "over_this_start,_with_that_move_but_no_barrier_eV": {"r²SCAN": -1.9, "HSE06": -2.26, "DD-PBE0": -3.01, "HISS": -2.98, "HSE06, relaxed": -2.31}}}, "search": "36 relaxations at neighbouring places, 14 NEBs and 16 saddles, some of which may be the same", "hops": [{"hop": "the O–O bond passes to another pair of O", "saddles_on_the_way": 1, "film's_change": {"furthest_move": "O by 1.66 Å", "move_over_0.5_Å": "2 O and 2 Zn", "bonds_made": "1 Ga–O and 1 Zn–O"}, "saddle": {"its_unstable_mode_moves_most": "O", "bonds": ["O–O at 2.041 Å", "O–O at 1.871 Å"], "its_anions": [{"atom": "O", "its_metals_(and_how_many_O_each_has)": "Ga at 1.96 Å (5 O), In at 2.31 Å (6 O), Zn at 2.37 Å (5 O)", "Bader_charge_e": -0.7}, {"atom": "O", "its_metals_(and_how_many_O_each_has)": "Zn at 1.90 Å (4 O), Zn at 1.96 Å (5 O), In at 2.23 Å (6 O)", "Bader_charge_e": -1.07}, {"atom": "O", "its_metals_(and_how_many_O_each_has)": "Zn at 1.95 Å (4 O), Zn at 2.01 Å (5 O), Ga at 2.11 Å (5 O)", "Bader_charge_e": -0.99}], "moving_O's_metals": "Ga at 1.96 Å (5 O), In at 2.31 Å (6 O), Zn at 2.37 Å (5 O)", "atoms_within_3.5_Å_of_the_moving_O_xyz": "O 0.00 0.00 0.00; O -1.30 1.03 0.86; Ga -1.82 -0.39 -0.61; O 1.15 -1.05 -1.32; In 0.50 0.96 -2.04; Zn 0.39 2.08 1.08; O -1.62 -2.21 -0.43; O 1.39 2.35 -0.66; O -1.54 0.27 -2.34; Zn 0.59 -2.80 -0.65; Zn -1.38 -2.52 1.52; O 0.57 -2.93 1.33; Zn 3.02 -0.98 -0.99; O 1.77 1.57 2.36; Zn -1.92 0.68 2.68; Zn 3.15 0.54 1.38", "imaginary_wavenumber_cm⁻¹": 248}, "end": {"it_is": "a peroxide ion", "bonds": ["O–O at 1.499 Å"], "its_anions": [{"atom": "O", "its_metals_(and_how_many_O_each_has)": "Zn at 1.95 Å (5 O), Zn at 1.95 Å (4 O)", "Bader_charge_e": -0.71}, {"atom": "O", "its_metals_(and_how_many_O_each_has)": "In at 2.15 Å (5 O), Ga at 2.23 Å (5 O)", "Bader_charge_e": -0.69}]}, "end_over_the_start_eV": {"r²SCAN": 0.15, "HSE06": 0.13, "DD-PBE0": 0.13, "HISS": 0.16, "HSE06, relaxed": 0.13}, "barrier_eV": {"r²SCAN": 0.92, "HSE06": 1.33, "DD-PBE0": 1.39, "HSE06, relaxed": 1.33}, "barrier's_range_across_methods": {"eV": 0.78, "percent_of_their_mean": 58}, "zero-point_change_eV": -0.05, "rates": {"100 °C": {"prefactor_THz": 40.0, "log10_of_the_rate_per_second": {"r²SCAN": 1.2, "HSE06": -4.4, "DD-PBE0": -5.2, "HISS": -9.3, "HSE06, relaxed": -4.4}, "range_in_decades": 10.5}, "250 °C": {"prefactor_THz": 30.0, "log10_of_the_rate_per_second": {"r²SCAN": 4.6, "HSE06": 0.7, "DD-PBE0": 0.1, "HISS": -2.9, "HSE06, relaxed": 0.7}, "range_in_decades": 7.5}, "400 °C": {"prefactor_THz": 27.0, "log10_of_the_rate_per_second": {"r²SCAN": 6.6, "HSE06": 3.5, "DD-PBE0": 3.0, "HISS": 0.7, "HSE06, relaxed": 3.5}, "range_in_decades": 5.8}}}], "barriers_of_the_other_hops_that_were_found,_in_r²SCAN_at_the_lower_cutoff_eV": [1.48, 1.68, 1.77, 1.93, 2.38], "notes": ["In r²SCAN, HSE06, DD-PBE0, HISS and relaxed HSE06, another charge's lowest form lies under the top of every hop that was found, so it may sooner change its charge in a film that has free electrons. Doing so in place may take more."]}], "note_on_the_runs": "A run of rough relaxations has up to four, with the time of all and the steps of the longest.", "run_times": ["rough r²SCAN relaxations of a search, in our DFT code, 22 runs (157 atoms): 379 to 2,723 s each on 4 vCPUs (AMD EPYC, AMD EPYC 9755, Intel Xeon).", "rough r²SCAN bands, with their saddles and descents, in our DFT code, 56 runs (157 atoms): 166 to 6,574 s each on 4 vCPUs (AMD EPYC, AMD EPYC 9755, Intel Xeon).", "r²SCAN saddle search and single point, in our DFT code, 3 runs (157 atoms): 177 to 389 s each on 8 vCPUs (AMD EPYC).", "single points in HSE06, DD-PBE0, HISS, with the search for lower states, in our DFT code, 2 runs (157 atoms): 41 to 51 s each on one H100.", "HSE06 saddle search and single point, in our DFT code (157 atoms): 43 s on one H100.", "r²SCAN relaxation and single point, in our DFT code, 3 runs (157 atoms): 162 to 264 s each on 8 vCPUs (AMD EPYC, Intel Xeon).", "single points in HSE06, DD-PBE0, HISS, with the search for lower states, in our DFT code, 4 runs (157 atoms): 556 to 1,262 s each on 16 vCPUs (AMD EPYC, Intel Xeon).", "HSE06 relaxation and single point, in our DFT code, 3 runs (157 atoms): 436 to 514 s each on 16 vCPUs (AMD EPYC, Intel Xeon).", "the whole cell's rough r²SCAN force constants, by finite differences, in our DFT code, 7 runs (157 atoms): 163 to 192 s each on one H100.", "HSE06 saddle search and single point, in our DFT code, 2 runs (157 atoms): 695 to 1,729 s each on 16 vCPUs (Intel Xeon).", "single points in r²SCAN, HSE06, DD-PBE0, HISS, with the search for lower states, in our DFT code, 3 runs (157 atoms): 39 to 52 s each on one H100."]}